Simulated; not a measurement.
{"formula": "ZnSbF7", "space_group": "Imma", "property": "effective masses", "method": {"name": "r²SCAN without spin–orbit coupling or phonons, as the bare bands' conductivity masses, averaged over each edge's carriers at 300 K", "program": "The DFT code and BoltzTraP2 26.3.1", "known_error": "In our tests against HSE06 with spin–orbit coupling, r²SCAN's mean masses were 8% off for the electrons of 12 semiconductors and 13% off for the holes of nine, which were mostly too light."}, "notes": ["A carrier's mass is the harmonic mean over directions.", "The distance to the next band is the least at one k-point, among the states within 0.1 eV of the edge.", "The remaining notes are on the crystal's structure and ground state.", "The gap of a halide in r²SCAN is typically 25 to 35% too narrow, by our tests."], "structure": {"cell": {"a": 7.205, "b": 11.251, "c": 7.011}, "sites": [["Zn", "4c", 0.25, 0.25, 0.25], ["Sb", "4a", 0, 0, 0], ["F", "4e", 0, 0.25, 0.3286], ["F", "8h", 0, 0.0364, 0.7412], ["F", "16j", 0.1875, 0.118, 0.0432]], "relaxed_in": "r²SCAN", "starting_structure": "a guess, made by putting other elements into another crystal's structure, and relaxing or resizing it with learned potentials"}, "values": {"electron_mass_mₑ": 0.74, "electron_masses_by_direction_mₑ": {"along a": 0.67, "along b": 0.69, "along c": 0.91}, "electron_density_of_states_mass_mₑ": 0.74, "effective_density_of_conduction_states_at_300_K_per_cm3": 1.6e+19, "conduction_bottom_at": "Γ", "distance_to_the_next_conduction_band_eV": 1.37, "hole_mass_mₑ": 2.1, "hole_masses_by_direction_mₑ": {"along a": 1.0, "along b": 3.3, "along c": 6.7}, "hole_density_of_states_mass_mₑ": 2.5, "effective_density_of_valence_states_at_300_K_per_cm3": 1e+20, "valence_top_at": "Γ", "distance_to_the_next_valence_band_eV": 0.55}, "ground_state": {"method": "r²SCAN", "program": "dft", "energy_above_hull_meV_per_atom": 3, "magnetic_order": "none"}, "run_times": {"this_property": ["r²SCAN single point with band energies (18 atoms, 32 k-points, bands at 38 k-points): 27 s on 4 vCPUs (AMD EPYC).", "r²SCAN single point with band energies, 4 runs (18 atoms, 32 k-points): from 11 s (bands at 171 k-points) to 24 s (bands at 320 k-points) on 16 vCPUs (AMD EPYC), summing to 65 s.", "BoltzTraP2, band interpolation and Boltzmann transport (18 atoms, 2 bands, 264 irreducible k-points): 3 s on 4 vCPUs (Intel Xeon).", "Together these used 19 vCPU-minutes."]}}